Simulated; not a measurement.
{"formula": "Fr2PdH6", "space_group": "Fm-3m", "property": "Bader charges", "method": {"name": "r²SCAN, with Bader's analysis of the density", "program": "our DFT code", "known_error": "In our tests on over 100 crystals, our DFT code's and VASP's mean charges of an element differed by 0.01 e in the median, and by about 0.3 e at most, in perchlorates, where our DFT code's match a calculation with all the electrons."}, "notes": ["A Bader charge is not an oxidation state: in a salt it's usually smaller, and in an alloy it also counts how the atoms share the space.", "Our own script averages the atoms' charges, and gives any maximum of the density on a bond between two like atoms of a non-metal or metalloid to those atoms.", "The values leave out spin–orbit coupling.", "The remaining notes are on the crystal's structure and ground state.", "Nearly all the compounds of Fr from which the hull is built are copies of like elements' compounds, so a missing competing phase is likelier than usual.", "The gap in r²SCAN is typically 20 to 30% too narrow, by our tests."], "values": {"mean_charges_e": {"Fr": 0.83, "Pd": 0.19, "H": -0.31}, "mean_basin_volumes_Å3": {"Fr": 45.2, "Pd": 18.3, "H": 11.2}}, "structure": {"cell": {"a": 9.179}, "sites": [["Fr", "8c", 0.25, 0.25, 0.25], ["Pd", "4a", 0, 0, 0], ["H", "24e", 0.1776, 0, 0]], "relaxed_in": "r²SCAN", "starting_structure": "a guess, made by putting other elements into another crystal's structure, with its cell estimated from like compounds, by learned potentials and a fit to DFT's volumes"}, "ground_state": {"method": "r²SCAN", "program": "our DFT code", "energy_above_hull_meV_per_atom": 0, "magnetic_order": "none"}, "notes_on_the_results": {"notes": ["The basins leave out 9% of the cell, where the density is under 0.001 electrons per bohr³."]}, "run_times": {"this_property": ["Our DFT code, r²SCAN single point with Bader charges (9 atoms, 6×6×6 k-mesh): 10 s on 4 vCPUs (Intel Xeon)."]}}